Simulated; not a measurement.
{"title": "Ordered monolayers of R–PO(OH)₂ (R = ethyl) on bare RuAl(110)", "method": "Plane-wave PAW DFT in VASP 6.6.1, at 0 K with no vibrations. rev-vdW-DF2 relaxed the structures, and r²SCAN+rVV10, optB88-vdW and BEEF-vdW are single points on those. The three vdW-DFs use VASP's recommended PAW datasets at 500 eV, and r²SCAN+rVV10 harder ones at 600 eV. The single points have real-space projectors, a dipole correction and on a metal a finer mesh of k-points than the relaxations. Smearing is Gaussian, of 0.15 eV on a metal and otherwise 0.03, and energies are extrapolated to none. At each density, rigid molecules with extended chains were packed from random starts, the learned potential PET-MAD-S with D3 relaxed and varied the best of those, and DFT relaxed the lowest few. The free molecule is the lowest of up to four conformers, with its chain extended. A second search on the potential began from the lowest arrangements of the heads and their protons that it had found with ethyl tails.", "known_errors": "This kind of calculation missed our marks against measured monolayers, each of which was compared at its measured density, or else at the one with the lowest energy per molecule. For 33 layers the change of work function was off by 0.5 to 0.6 eV (69 to 87%, by the functional), mostly too negative, which is about as poor as guessing one value. Only 8 of those were measured from a clean face, and there rev-vdW-DF2 was off by 0.4 eV (56%). The tilts of 22 were off by 23° (109%), mostly too large. The thicknesses of 13 were off by 18%, and the densities of 18 by 19%, both mostly too small. The energies are unchecked. A second, harder search of 55 random layers found a packing over 0.1 eV lower for 3 of them, by up to 0.3 eV (16%). It moved their changes of work function, which depend strongly on the packing, by about 0.14 eV (12%) on average, and by up to 1.6 eV. Finer k-points moved 16 layers' energies by at most 0.02 eV (0.3% on average). The layer is a perfect crystal with at most three molecules in its cell, on a flat face. So small a cell can space the heads unevenly, which overstates a layer's crowding. A real layer has disordered chains, domains and pinholes, and may rebuild the face, as thiolates do on Cu, Ag and Au by binding adatoms. The search started from the stated form of the head, with acidic protons free to move, so another form may be lower. No barrier to forming the layer, or to its falling apart, was calculated. The energies leave out the entropy that a gas loses on binding, and any solvent, so they don't by themselves say which density forms. ", "face": {"name": "bare RuAl(110)", "made": "The slab was cut from the bulk crystal, with 4 atomic layers. The lowest 2 are held at the bulk's places. It keeps the lattice constants of r²SCAN+rVV10, and was relaxed again in each layer's own cell.", "caveat": "In r²SCAN+rVV10 this slab is slightly lower with weak magnetic moments, which may be an artefact of the functional."}, "molecule": {"formula": "C₂H₇O₃P", "smiles": "OP(=O)(O)CC", "R": "ethyl"}, "equation": "R–PO(OH)₂ → RPO₃H* + ½ H₂", "notation": "* marks what is on the face, and a negative energy is downhill from the clean face and the gas. A tilt is from the face's normal, and the thickness runs from the clean face's highest atom to each molecule's highest, both other than H, and is averaged over the cell's molecules. The change of work function is that of the vacuum level over the face, against that under the slab.", "layers": [{"molecules_per_nm²": 3.99, "area_per_molecule_Å²": 25.1, "molecules_in_the_cell": 1, "k_points": "7×10", "energy_of_the_equation_per_molecule_eV": {"rev-vdW-DF2": -2.09, "r²SCAN+rVV10": -2.2, "optB88-vdW": -2.28, "BEEF-vdW": -1.57}, "energy_per_area_in_rev-vdW-DF2_eV_per_nm²": -8.3, "change_of_work_function_eV": {"rev-vdW-DF2": -1.18, "r²SCAN+rVV10": -1.18, "optB88-vdW": -1.16, "BEEF-vdW": -1.06}, "work_function_of_the_clean_slab_eV": {"rev-vdW-DF2": 4.95, "r²SCAN+rVV10": 4.81, "optB88-vdW": 4.91, "BEEF-vdW": 4.9}, "thickness_Å": 4.4, "each_molecule's_bonds_to_the_face_Å": ["O–Al 1.89, O–Ru 2.20"], "packings_relaxed_with_the_potential": 227, "DFT's_other_packings_above_it_eV_per_molecule": [0.09, 0.1]}, {"molecules_per_nm²": 3.19, "area_per_molecule_Å²": 31.3, "molecules_in_the_cell": 2, "k_points": "4×8", "energy_of_the_equation_per_molecule_eV": {"rev-vdW-DF2": -2.09, "r²SCAN+rVV10": -2.18, "optB88-vdW": -2.27, "BEEF-vdW": -1.67}, "energy_per_area_in_rev-vdW-DF2_eV_per_nm²": -6.7, "change_of_work_function_eV": {"rev-vdW-DF2": -1.5, "r²SCAN+rVV10": -1.52, "optB88-vdW": -1.47, "BEEF-vdW": -1.38}, "work_function_of_the_clean_slab_eV": {"rev-vdW-DF2": 4.94, "r²SCAN+rVV10": 4.82, "optB88-vdW": 4.92, "BEEF-vdW": 4.91}, "thickness_Å": 4.5, "each_molecule's_bonds_to_the_face_Å": ["O–Al 1.89, O–Al 1.90", "O–Ru 2.21, O–Ru 2.23"], "packings_relaxed_with_the_potential": 236, "DFT's_other_packings_above_it_eV_per_molecule": [0.0, 0.05, 0.07]}], "between_the_densities": {"molecules_per_nm²_with_the_lowest_energy_per_molecule": {"rev-vdW-DF2": 3.99, "r²SCAN+rVV10": 3.99, "optB88-vdW": 3.99, "BEEF-vdW": 3.19}, "one_density_is_within_0.05_eV_of_the_lowest_in_every_method": true, "energy_of_each_added_molecule_eV": {"from 3.19 to 3.99 per nm²": {"rev-vdW-DF2": -2.1, "r²SCAN+rVV10": -2.3, "optB88-vdW": -2.3, "BEEF-vdW": -1.2}}, "note": "An added molecule's energy is a small difference between two layers, which magnifies their errors several times."}, "structure_of_one_layer": {"molecules_per_nm²": 3.99, "cell_Å": [[5.954, 0.0, 0.0], [0.0, 4.21, 0.0], [0.0, 0.0, 30.0]], "atoms_Å": ["Ru 2.98 2.10 1.00 held", "Al 4.47 0.00 1.00 held", "Ru 2.98 0.00 3.10 held", "Al 4.47 2.10 3.10 held", "Ru 2.95 2.11 5.23", "Al 4.45 0.00 5.18", "Ru 3.00 0.01 7.34", "Al 4.45 2.11 7.28", "Ru 0.00 2.10 1.00 held", "Al 1.49 0.00 1.00 held", "Ru 0.00 0.00 3.10 held", "Al 1.49 2.10 3.10 held", "Ru 0.02 2.10 5.22", "Al 1.51 0.00 5.21", "Ru -0.01 0.01 7.23", "Al 1.47 2.10 7.50", "O 1.20 2.35 9.36", "P 2.21 3.05 10.30", "O 2.95 4.18 9.54", "O 3.27 2.04 10.86", "C 1.34 3.68 11.75", "C -0.04 4.28 11.43", "H 3.26 1.15 10.31", "H 2.01 4.41 12.24", "H 1.24 2.82 12.43", "H 0.03 5.08 10.68", "H -0.49 4.71 12.34", "H -0.71 3.51 11.05"]}, "run_times": ["rev-vdW-DF2 relaxation of a molecule in VASP, with the learned potential PET-MAD-S choosing the steps, 4 runs (13 atoms): 267 to 463 s each on 32 vCPUs (AMD EPYC, Intel Xeon).", "single points of a molecule in VASP, in rev-vdW-DF2, optB88-vdW, BEEF-vdW (13 atoms): 203 s on 32 vCPUs (Intel Xeon).", "single points of a molecule in VASP, in r²SCAN+rVV10 (13 atoms): 279 s on 32 vCPUs (AMD EPYC).", "rev-vdW-DF2 relaxation of a molecule in VASP, with the learned potential PET-MAD-S choosing the steps (2 atoms): 160 s on 8 vCPUs (AMD EPYC).", "single points of a molecule in VASP, in rev-vdW-DF2, optB88-vdW, BEEF-vdW (2 atoms): 206 s on 8 vCPUs (AMD EPYC).", "single points of a molecule in VASP, in r²SCAN+rVV10 (2 atoms): 183 s on 8 vCPUs (AMD EPYC).", "search over packings with the learned potential PET-MAD-S and D3, 5 runs (28 atoms): 119 to 263 s each on 16 vCPUs (AMD EPYC, Intel Xeon).", "rev-vdW-DF2 relaxation in VASP, with the learned potential PET-MAD-S choosing the steps, 9 runs (16 to 40 atoms): 427 to 1,716 s each on 16 vCPUs (AMD EPYC, Intel Xeon).", "single points in VASP, in rev-vdW-DF2, optB88-vdW, BEEF-vdW, 6 runs (16 to 40 atoms): 752 to 3,586 s each on 16 vCPUs (AMD EPYC, Intel Xeon).", "single points in VASP, in r²SCAN+rVV10, 4 runs (16 to 64 atoms): 1,394 to 5,221 s each on 32 vCPUs (AMD EPYC).", "single points in VASP, in rev-vdW-DF2, with spin (28 atoms): 437 s on 16 vCPUs (Intel Xeon).", "search over packings with the learned potential PET-MAD-S and D3, 5 runs (64 atoms): 296 to 368 s each on 32 vCPUs (AMD EPYC, Intel Xeon).", "rev-vdW-DF2 relaxation in VASP, with the learned potential PET-MAD-S choosing the steps, 4 runs (64 atoms): 1,292 to 2,816 s each on 32 vCPUs (AMD EPYC).", "single points in VASP, in rev-vdW-DF2, optB88-vdW, BEEF-vdW, 2 runs (64 atoms): 3,768 to 4,226 s each on 32 vCPUs (AMD EPYC, Intel Xeon).", "single points in VASP, in rev-vdW-DF2, with spin (64 atoms): 1,138 s on 32 vCPUs (AMD EPYC)."]}